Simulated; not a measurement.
{"material": "R-3c IrF₃(11-20) on P-3m1 Mg₃Sb₂(10-11)", "family": "junctions of semiconductors and insulators", "design": {"substrate": "Mg3Sb2", "film": "IrF3", "fit": 1}, "method": "One abrupt interface between two stoichiometric slabs in vacuum, at 0 K, with the film strained to the substrate. Indices are on the axes of each space group's standard setting. Each crystal was relaxed beforehand in r²SCAN+rVV10 in VASP. The learned potential PET-MAD ranked its faces and endings, and with D3 chose the arrangement, and but for magnetic metals and some other magnets set the film's thinning and inner displacements and each slab's far face, which DFT holds as they are. r²SCAN+rVV10 in our DFT code (PAW, 480 eV, dipole correction) relaxed up to 6 Å on each side of the interface, and the same atoms of each slab alone, for up to three pairs of endings. The values are those of the pair with the highest work of separation less the cost of its two cuts, which is the potential's less what the bare slabs gain in DFT. Band edges are those of the unstrained bulk crystals in HSE06, plus any spin–orbit shift from r²SCAN in VASP, lined up by the atoms' potentials in each slab's middle, and followed to the interface along any field there.", "check_against_measurements": {"summary": "The valence offsets were compared with published measurements on 103 pairs, whatever face was measured, and the conduction offsets on 40, many of them derived from measured gaps. They were 0.91 and 0.93 eV off (root mean square). Half of the valence offsets were within 0.38 eV, but 19 missed by over 1 eV, and the worst by 3.9 eV. Sorted afterwards, those with a face that is said to be made neutral by a partly filled plane, or with a warning of a field, did no better than predicting no change, and those with a gap of over 6 eV were about 1.2 eV off. The work and the dipole are unchecked. About a fifth of the library was added after this comparison: most of its magnets, ordered alloys and semimetals, every crystal of over 24 atoms, and those with Pr, Nd or a noble gas.", "properties": {"valence offset": {"bar": "missed, with a mean error in a change of 0.92 eV, against a bar of 0.35 and 1.76 for predicting no change", "least_change_taken_as_resolved": "0.95 eV"}, "conduction offset": {"bar": "missed, with a mean error in a change of 0.70 eV, against a bar of 0.35 and 1.42 for predicting no change", "least_change_taken_as_resolved": "0.95 eV"}}}, "known_limit": "Our DFT code often warns that a k-mesh, which is shifted off Γ, lacks the crystal's symmetry. For 107 bulk crystals with that warning, the HSE06 gaps were within 0.1 eV of VASP's. Its effect on the slabs is untested.", "warnings": ["Nothing tests how far the two crystals would react in time, or whether this interface could be grown. Other faces, endings or oxygen contents can give very different values."], "caution": "Some of these results are doubtful; see the notes after them.", "substrate": {"formula": "Mg3Sb2", "space_group": "P-3m1", "lattice_lengths_A": [4.559, 4.559, 7.203], "face": "(10-11)", "cells_in_the_ending": 1, "outer_planes_before_relaxing": "Mg, Sb at 0.7 Å, Mg at 1.0 Å, Sb at 1.4 Å", "on_the_relaxed_bare_face": "each element's outermost atom lies at a depth of 0.0 Å for Mg and 0.4 Å for Sb", "hse06_gap_eV": 0.52, "r2scan_rvv10_gap_without_spin_orbit_coupling_eV": 0.54, "spin_orbit_coupling_included": true, "bare_ionisation_energy_eV": 3.74, "bare_electron_affinity_eV": 3.23}, "film": {"formula": "IrF3", "space_group": "R-3c", "lattice_lengths_A": [4.888, 4.888, 13.604], "face": "(11-20)", "cells_in_the_ending": 1, "outer_planes_before_relaxing": "F₃, Ir₂ at 0.9 Å, F₃ at 1.7 Å, F₃ at 2.5 Å", "on_the_relaxed_bare_face": "each element's outermost atom lies at a depth of 0.0 Å for F and 1.6 Å for Ir", "note": "The lattice lengths are the unstrained crystal's, and the bare levels the strained film's.", "hse06_gap_eV": 3.23, "r2scan_rvv10_gap_without_spin_orbit_coupling_eV": 1.74, "spin_orbit_coupling_included": true, "bare_ionisation_energy_eV": 8.16, "bare_electron_affinity_eV": 4.93}, "fit": "2 cells of IrF₃(11-20) on 2 of Mg₃Sb₂(10-11), with [1-100] along [2-1-1-3], in 74.9 Å² and 198 atoms; the film is strained by +1.7% and −4.1% in the plane and +1.1% along its normal", "values": {"valence_offset_eV": -1.75, "conduction_offset_eV": 0.96, "work_of_separation_J_per_m2": 2.61, "shortest_distance_across_A": 1.88, "interface_dipole_eV": 2.67, "alignment": "straddling (type I), with the lower conduction edge in Mg₃Sb₂ and the higher valence edge in Mg₃Sb₂"}, "standard_errors": {}, "definitions": {"valence_offset_eV": "The film's valence edge less the substrate's.", "conduction_offset_eV": "The film's conduction edge less the substrate's.", "work_of_separation_J_per_m2": "The energy to part the interface into two relaxed slabs, with the film still strained.", "shortest_distance_across_A": "The shortest distance between an atom of the substrate and one of the film.", "interface_dipole_eV": "How far joining raises the film's levels against the substrate's, from where a common vacuum level puts them."}, "search": ["the learned potential PET-MAD, with D3's dispersion, relaxed 32 placings of 3 pairs of endings, and has a work of separation of 2.55 J/m² for this one", "Mg₃Sb₂ ends, before relaxing and in one cell of its face, in Mg, Sb at 0.7 Å, Mg at 1.0 Å, Sb at 1.4 Å", "IrF₃ ends, before relaxing and in one cell of its face, in F₃, Ir₂ at 0.9 Å, F₃ at 1.7 Å, F₃ at 2.5 Å"], "other_endings": ["in the same DFT with IrF₃ ending in F₂, F at 0.8 Å, Ir₂ at 1.7 Å, F₃ at 2.5 Å (the cut goes through a plane of F₃, and leaves it partly filled, with F₂), which ranks 1.02 J/m² behind: valence offset −1.48 eV, conduction offset +1.23 eV, dipole +2.99 eV and work of separation 1.52 J/m², with a bare ionisation energy of 8.22 eV for IrF₃ and F–Mg nearest across (its joined cell's furthest atom, of F, moved 1.10 Å; less sure, for next to no gap in the joined cell and a rearranged bare slab)"], "bonding": "shortest distance across 1.88 Å (F–Mg, the film's atom first); contacts within 1.17 times their covalent radii and 0.7 Å of both atoms' shortest: F–Mg 16.0 per nm² at 1.88–2.18 Å, Ir–Sb 5.3 per nm² at 2.63–2.76 Å", "structure": {"cell_A": [[2.28, 8.214, 0.0], [-9.118, 0.0, 0.0], [0.0, 0.0, 56.0]], "symbols": "Mg Sb Mg Sb Mg Mg Sb Mg Sb Mg Mg Sb Mg Sb Mg Mg Sb Mg Sb Mg Mg Sb Mg Sb Mg Mg Sb Mg Sb Mg Mg Sb Mg Sb Mg Mg Sb Mg Sb Mg Mg Sb Mg Sb Mg Mg Sb Mg Sb Mg Mg Sb Mg Sb Mg Mg Sb Mg Sb Mg Mg Sb Mg Sb Mg Mg Sb Mg Sb Mg F F F Ir Ir F F F F F F Ir Ir F F F F F F Ir Ir F F F F F F Ir Ir F F F F F F Ir Ir F F F F F F Ir Ir F F F F F F Ir Ir F F F F F F Ir Ir F F F F F F Ir Ir F F F F F F Ir Ir F F F F F F Ir Ir F F F F F F Ir Ir F F F F F F Ir Ir F F F F F F Ir Ir F F F F F F Ir Ir F F F F F F Ir Ir F F F", "substrate_atoms": 70, "positions_from_the_learned_potential_A": [[-4.56, 1.53, 6.65], [-2.28, 3.07, 7.02], [-4.56, 5.12, 7.71], [-2.28, 7.11, 7.66], [-2.28, 0.37, 8.5], [-2.28, 3.33, 9.85], [-4.56, 4.88, 10.58], [-2.28, 7.0, 10.79], [-2.28, 0.79, 11.28], [-4.56, 2.31, 11.96], [-4.56, 5.25, 13.34], [-2.28, 6.77, 14.01], [-2.28, 0.62, 14.38], [-4.56, 2.69, 14.75], [-2.28, 4.21, 15.42], [-2.28, 7.15, 16.8], [-2.28, 0.45, 17.48], [-4.56, 2.52, 17.84], [-2.28, 4.59, 18.21], [-4.56, 6.1, 18.88], [-2.28, 0.84, 20.27], [-4.56, 2.35, 20.94], [-2.28, 4.42, 21.3], [-4.56, 6.49, 21.67], [-2.28, 8.0, 22.34], [-4.56, 2.73, 23.73], [-2.31, 4.34, 24.57], [-4.59, 6.34, 24.68], [-4.53, 0.1, 25.08], [-2.39, 1.84, 25.84], [-2.14, 4.59, 27.67], [-4.25, 6.46, 28.08], [-0.84, 7.98, 28.06], [-0.92, 2.03, 28.23], [-4.37, 4.28, 30.0], [-0.0, 1.53, 6.65], [-6.84, 3.07, 7.02], [-0.0, 5.12, 7.71], [-6.84, 7.11, 7.66], [-6.84, 0.37, 8.5], [-6.84, 3.33, 9.85], [-0.0, 4.88, 10.58], [-6.83, 7.0, 10.79], [-6.84, 0.79, 11.28], [0.0, 2.31, 11.96], [-0.0, 5.25, 13.34], [-6.84, 6.77, 14.01], [-6.84, 0.62, 14.38], [-0.0, 2.69, 14.75], [-6.84, 4.21, 15.42], [-6.84, 7.15, 16.8], [-6.84, 0.45, 17.48], [0.0, 2.52, 17.84], [-6.84, 4.59, 18.21], [0.0, 6.1, 18.88], [-6.84, 0.84, 20.27], [0.0, 2.35, 20.94], [-6.84, 4.42, 21.3], [-0.0, 6.49, 21.67], [-6.84, 8.0, 22.34], [-0.0, 2.73, 23.73], [-6.83, 4.18, 24.55], [0.03, 6.23, 24.63], [-0.11, 0.12, 25.09], [-6.97, 1.53, 25.94], [-6.15, 4.34, 27.39], [0.46, 5.46, 27.98], [-6.78, 7.68, 28.08], [-5.18, 1.62, 28.1], [-7.11, 2.22, 30.56], [-4.87, 3.98, 49.21], [-6.07, 1.35, 49.28], [-0.06, 2.44, 49.35], [-3.39, 4.99, 48.24], [-6.33, 2.94, 48.25], [-6.92, 4.71, 47.41], [-2.87, 3.19, 47.39], [-7.69, 1.89, 47.25], [-3.74, 8.04, 46.72], [-4.48, 5.27, 46.6], [-5.27, 2.62, 46.59], [-4.61, 0.88, 45.77], [-1.73, 2.89, 45.77], [-8.09, 0.5, 44.95], [-7.37, 3.28, 44.95], [-3.18, 1.89, 44.83], [-4.88, 3.95, 44.22], [-5.7, 1.19, 44.1], [-0.65, 2.59, 44.1], [-3.46, 4.97, 43.28], [-6.31, 2.92, 43.28], [-6.94, 4.64, 42.48], [-2.82, 3.24, 42.48], [-7.73, 1.89, 42.35], [-3.75, 8.06, 41.75], [-4.53, 5.29, 41.61], [-5.24, 2.59, 41.61], [-4.6, 0.86, 40.81], [-1.75, 2.92, 40.81], [-8.08, 0.54, 40.01], [-7.38, 3.24, 40.01], [-3.17, 1.89, 39.88], [-4.88, 3.95, 39.28], [-5.67, 1.19, 39.14], [-0.68, 2.59, 39.14], [-3.46, 4.97, 38.34], [-6.31, 2.92, 38.34], [-6.94, 4.64, 37.54], [-2.82, 3.24, 37.54], [-7.73, 1.89, 37.41], [-3.75, 8.06, 36.81], [-4.53, 5.29, 36.67], [-5.24, 2.59, 36.67], [-4.6, 0.86, 35.87], [-1.75, 2.92, 35.87], [-8.12, 0.52, 35.05], [-7.36, 3.23, 35.14], [-3.19, 1.92, 34.93], [-4.95, 4.03, 34.42], [-5.69, 1.2, 34.24], [-0.69, 2.56, 34.18], [-3.47, 4.94, 33.42], [-6.31, 2.96, 33.48], [-6.99, 4.6, 32.56], [-2.78, 3.3, 32.52], [-7.58, 1.74, 32.45], [-3.36, 7.6, 31.44], [-4.57, 5.25, 31.66], [-5.38, 2.62, 31.66], [1.18, 5.23, 30.53], [-1.54, 2.83, 30.62], [-7.9, 0.64, 29.87], [-6.48, 3.93, 29.73], [-6.98, 6.91, 30.03], [0.83, 8.09, 49.21], [-0.37, 5.46, 49.28], [-3.48, 6.55, 49.35], [0.03, 0.88, 48.24], [-0.63, 7.05, 48.25], [-3.5, 0.61, 47.41], [-6.29, 7.3, 47.39], [-1.99, 6.0, 47.25], [-0.32, 3.93, 46.72], [-1.06, 1.17, 46.6], [0.43, 6.72, 46.59], [1.08, 4.99, 45.77], [-5.15, 7.0, 45.77], [-2.39, 4.61, 44.95], [-1.67, 7.38, 44.95], [-6.6, 6.0, 44.83], [0.82, 8.05, 44.22], [0.0, 5.29, 44.1], [-4.07, 6.7, 44.1], [-0.04, 0.86, 43.28], [-0.61, 7.02, 43.28], [-3.52, 0.54, 42.48], [-6.24, 7.35, 42.48], [-2.03, 6.0, 42.35], [-0.33, 3.95, 41.75], [-1.11, 1.19, 41.61], [0.46, 6.7, 41.61], [1.1, 4.97, 40.81], [-5.17, 7.02, 40.81], [-2.38, 4.64, 40.01], [-1.68, 7.35, 40.01], [-6.59, 6.0, 39.88], [0.81, 8.06, 39.28], [0.03, 5.29, 39.14], [-4.1, 6.7, 39.14], [-0.04, 0.86, 38.34], [-0.61, 7.02, 38.34], [-3.52, 0.54, 37.54], [-6.24, 7.35, 37.54], [-2.03, 6.0, 37.41], [-0.33, 3.95, 36.81], [-1.11, 1.19, 36.67], [0.46, 6.7, 36.67], [1.1, 4.97, 35.87], [-5.17, 7.02, 35.87], [-2.4, 4.64, 35.07], [-1.63, 7.35, 35.09], [-6.62, 6.03, 34.94], [0.76, 8.09, 34.26], [0.04, 5.26, 34.19], [-4.07, 6.7, 34.22], [-0.04, 0.82, 33.36], [-0.64, 6.98, 33.37], [-3.61, 0.46, 32.58], [-6.11, 7.4, 32.52], [-1.97, 5.79, 32.46], [0.38, 3.41, 31.01], [-1.01, 1.12, 31.58], [0.16, 6.64, 31.54], [-4.62, 0.91, 30.71], [-5.07, 7.06, 30.66], [-2.33, 4.52, 29.73], [-1.44, 7.6, 29.81], [-3.45, 2.47, 30.19]], "relaxed_positions_A": [[-4.56, 1.53, 6.65], [-2.28, 3.07, 7.02], [-4.56, 5.12, 7.71], [-2.28, 7.11, 7.66], [-2.28, 0.37, 8.5], [-2.28, 3.33, 9.85], [-4.56, 4.88, 10.58], [-2.28, 7.0, 10.79], [-2.28, 0.79, 11.28], [-4.56, 2.31, 11.96], [-4.56, 5.25, 13.34], [-2.28, 6.77, 14.01], [-2.28, 0.62, 14.38], [-4.56, 2.69, 14.75], [-2.28, 4.21, 15.42], [-2.28, 7.15, 16.8], [-2.28, 0.45, 17.48], [-4.56, 2.52, 17.84], [-2.28, 4.59, 18.21], [-4.56, 6.1, 18.88], [-2.28, 0.84, 20.27], [-4.56, 2.35, 20.94], [-2.28, 4.42, 21.3], [-4.56, 6.49, 21.67], [-2.28, 8.0, 22.34], [-4.56, 2.73, 23.73], [-2.33, 4.33, 24.59], [-4.57, 6.37, 24.67], [-4.5, 0.09, 25.07], [-2.42, 1.83, 25.91], [-2.13, 4.58, 27.66], [-4.22, 6.49, 28.12], [-0.85, 7.98, 28.11], [-0.86, 2.02, 28.24], [-4.34, 4.22, 29.92], [-0.0, 1.53, 6.65], [-6.84, 3.07, 7.02], [-0.0, 5.12, 7.71], [-6.84, 7.11, 7.66], [-6.84, 0.37, 8.5], [-6.84, 3.33, 9.85], [-0.0, 4.88, 10.58], [-6.83, 7.0, 10.79], [-6.84, 0.79, 11.28], [0.0, 2.31, 11.96], [0.0, 5.25, 13.34], [-6.84, 6.77, 14.01], [-6.84, 0.62, 14.38], [0.0, 2.69, 14.75], [-6.84, 4.21, 15.42], [-6.84, 7.15, 16.8], [-6.84, 0.45, 17.48], [0.0, 2.52, 17.84], [-6.84, 4.59, 18.21], [0.0, 6.1, 18.88], [-6.84, 0.84, 20.27], [0.0, 2.35, 20.94], [-6.84, 4.42, 21.3], [0.0, 6.49, 21.67], [-6.84, 8.0, 22.34], [0.0, 2.73, 23.73], [-6.82, 4.16, 24.62], [-0.0, 6.25, 24.61], [-0.14, 0.13, 25.08], [-6.98, 1.47, 26.0], [-6.15, 4.34, 27.46], [0.45, 5.49, 28.01], [-6.8, 7.63, 28.05], [-5.2, 1.64, 28.16], [-7.15, 2.23, 30.48], [-4.88, 3.98, 49.19], [-6.08, 1.35, 49.26], [-0.07, 2.44, 49.32], [-3.39, 4.98, 48.22], [-6.34, 2.94, 48.22], [-6.93, 4.71, 47.38], [-2.87, 3.19, 47.36], [-7.7, 1.89, 47.23], [-3.74, 8.04, 46.69], [-4.48, 5.27, 46.58], [-5.28, 2.62, 46.57], [-4.62, 0.88, 45.75], [-1.74, 2.89, 45.75], [-8.1, 0.5, 44.93], [-7.37, 3.28, 44.93], [-3.18, 1.89, 44.8], [-4.89, 3.95, 44.2], [-5.7, 1.19, 44.07], [-0.65, 2.59, 44.08], [-3.46, 4.97, 43.26], [-6.31, 2.92, 43.26], [-6.95, 4.64, 42.46], [-2.82, 3.24, 42.46], [-7.74, 1.89, 42.33], [-3.75, 8.06, 41.73], [-4.53, 5.29, 41.59], [-5.24, 2.59, 41.59], [-4.6, 0.86, 40.79], [-1.75, 2.92, 40.79], [-8.09, 0.54, 39.99], [-7.38, 3.24, 39.99], [-3.18, 1.89, 39.86], [-4.89, 3.95, 39.26], [-5.67, 1.19, 39.12], [-0.68, 2.59, 39.12], [-3.46, 4.97, 38.32], [-6.31, 2.92, 38.32], [-6.95, 4.64, 37.52], [-2.82, 3.24, 37.52], [-7.74, 1.89, 37.39], [-3.75, 8.06, 36.79], [-4.53, 5.29, 36.65], [-5.24, 2.59, 36.65], [-4.6, 0.86, 35.85], [-1.75, 2.92, 35.85], [-8.14, 0.53, 35.06], [-7.37, 3.22, 35.12], [-3.2, 1.92, 34.91], [-4.97, 4.06, 34.39], [-5.68, 1.19, 34.2], [-0.69, 2.58, 34.17], [-3.47, 4.94, 33.4], [-6.32, 2.96, 33.46], [-6.97, 4.63, 32.61], [-2.78, 3.3, 32.57], [-7.58, 1.73, 32.45], [-3.36, 7.61, 31.49], [-4.51, 5.23, 31.59], [-5.42, 2.64, 31.65], [1.2, 5.24, 30.56], [-1.52, 2.84, 30.65], [-7.89, 0.59, 29.93], [-6.5, 3.97, 29.75], [-6.96, 6.9, 30.03], [0.82, 8.09, 49.19], [-0.38, 5.46, 49.26], [-3.49, 6.55, 49.32], [0.03, 0.88, 48.22], [-0.64, 7.05, 48.22], [-3.51, 0.61, 47.38], [-6.29, 7.3, 47.36], [-2.0, 6.0, 47.23], [-0.32, 3.93, 46.69], [-1.06, 1.17, 46.58], [0.42, 6.72, 46.57], [1.08, 4.99, 45.75], [-5.16, 7.0, 45.75], [-2.4, 4.61, 44.93], [-1.67, 7.38, 44.93], [-6.6, 6.0, 44.8], [0.81, 8.05, 44.2], [-0.0, 5.29, 44.07], [-4.07, 6.7, 44.08], [-0.04, 0.86, 43.26], [-0.61, 7.02, 43.26], [-3.53, 0.54, 42.46], [-6.24, 7.35, 42.46], [-2.04, 6.0, 42.33], [-0.33, 3.95, 41.73], [-1.11, 1.19, 41.59], [0.46, 6.7, 41.59], [1.1, 4.97, 40.79], [-5.17, 7.02, 40.79], [-2.39, 4.64, 39.99], [-1.68, 7.35, 39.99], [-6.6, 6.0, 39.86], [0.81, 8.06, 39.26], [0.03, 5.29, 39.12], [-4.1, 6.7, 39.12], [-0.04, 0.86, 38.32], [-0.61, 7.02, 38.32], [-3.53, 0.54, 37.52], [-6.24, 7.35, 37.52], [-2.04, 6.0, 37.39], [-0.33, 3.95, 36.79], [-1.11, 1.19, 36.65], [0.46, 6.7, 36.65], [1.1, 4.97, 35.85], [-5.17, 7.02, 35.85], [-2.43, 4.65, 35.06], [-1.64, 7.35, 35.07], [-6.63, 6.04, 34.91], [0.75, 8.11, 34.27], [0.02, 5.25, 34.18], [-4.09, 6.71, 34.19], [-0.05, 0.82, 33.36], [-0.64, 6.98, 33.37], [-3.55, 0.48, 32.59], [-6.15, 7.39, 32.56], [-1.94, 5.77, 32.46], [0.41, 3.42, 31.03], [-1.0, 1.12, 31.6], [0.22, 6.67, 31.58], [-4.62, 0.94, 30.76], [-5.06, 7.05, 30.68], [-2.32, 4.5, 29.74], [-1.42, 7.64, 29.9], [-3.43, 2.47, 30.27]], "largest_force_eV_per_A": 0.037}, "notes_on_the_results": {"warnings": ["The slab of IrF₃ carries a field, by which its levels are put 0.23 eV lower at the interface than in its middle. The values are less sure for that.", "Alone, the slab of IrF₃ has states deep in its gap, as a face that isn't fully reconstructed does. Its bare levels, the dipole and the work may therefore be far from a real surface's, and so may the line-up where the crystals hardly bond.", "The joined cell has rearranged, moving an atom of Mg in Mg₃Sb₂ by 2.7 Å and an atom of F in IrF₃ by 1.2 Å, and another search could end elsewhere.", "Alone, the slab of IrF₃ has rearranged, moving an atom of F by 1.4 Å. Its bare levels are that slab's, and the work is measured against it."]}, "run_times": ["structure search with the learned potential PET-MAD and D3 (198 atoms): 864 s on 16 vCPUs (AMD EPYC).", "r²SCAN+rVV10 potentials and edges of a bulk crystal in our DFT code, 2 runs (5 to 8 atoms): 5 to 9 s each on 16 vCPUs (AMD EPYC).", "HSE06 band edges of a bulk crystal in our DFT code, 2 runs (5 to 8 atoms): 8 to 9 s each on 16 vCPUs (AMD EPYC).", "r²SCAN+rVV10 relaxation of a slab in our DFT code, 5 runs (70 to 198 atoms): 91 to 1,581 s each on 16 vCPUs (Intel Xeon).", "r²SCAN+rVV10 single point of a slab in our DFT code, 2 runs (198 atoms): 326 to 473 s each on 60 vCPUs (Intel Xeon).", "r²SCAN+rVV10 single point of a slab in our DFT code, 3 runs (70 to 128 atoms): 153 to 213 s each on 16 vCPUs (Intel Xeon)."]}